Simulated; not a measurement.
{"formula": "Ba2Zr6PCl17", "space_group": "I4/m", "property": "magnetic ground state among collinear orders", "method": {"name": "r²SCAN+rVV10", "program": "dft", "known_error": "On insulators without a U in our tests, it told rightly whether a magnet has a net moment or is an antiferromagnet in 124 of 135, missed measured ordered moments by 0.4 μB on average, and gave an order to 9 of 22 that really have none. Its competing phases and elements may have used any of our builds. Put on one zero, their energies agreed within 0.13 meV per atom in nine of ten, but about one magnetic run in fifty ended in another state."}, "notes": ["The moments are spins alone, and a site's is that within a sphere whose radius is about 0.4 of its atom's shortest bond.", "A label such as Zr1 counts that element's sites, in the structure's order."], "caution": "Some of these results are doubtful; see the notes after them.", "structure": {"cell": {"a": 11.43, "c": 10.024}, "sites": [["Ba", "4d", 0, 0.5, 0.25], ["Zr", "4e", 0, 0, 0.24], ["Zr", "8h", 0.0807, 0.1928, 0], ["P", "2a", 0, 0, 0], ["Cl", "2b", 0, 0, 0.5], ["Cl", "8h", 0.1484, 0.4093, 0], ["Cl", "8h", 0.1212, 0.7048, 0], ["Cl", "16i", 0.0842, 0.2124, 0.2559]], "relaxed_in": "r²SCAN+rVV10", "starting_structure": "a guess, made by putting other elements into another crystal's structure, and relaxing or resizing it with learned potentials"}, "values": {"magnetic_order": "antiferromagnetic", "kind_of_order_is_decided_in_this_method": true, "net_moment_μB_per_formula_unit": 0.0, "site_moments_μB": {"Zr1": [0.17, -0.17]}, "list_of_orders": [{"order": "spins opposed in all of the Zr1–Zr1 pairs at 4.81 Å and none at 5.21 Å", "energy_meV_per_magnetic_atom": -2.7}, {"order": "the ground state's order (spins opposed in all of the Zr1–Zr1 pairs at 4.81 Å and all at 5.21 Å)", "energy_meV_per_magnetic_atom": -2.6}, {"order": "weak moments (0.1 μB on Zr)", "energy_meV_per_magnetic_atom": 0}, {"order": "no moments", "energy_meV_per_magnetic_atom": 0.6}]}, "ground_state": {"method": "r²SCAN+rVV10", "program": "dft", "energy_above_hull_meV_per_atom": 45}, "notes_on_the_results": {"notes": ["By their coarse meshes of k-points, the list's energies can be several meV off.", "Spins are opposed in all of the Zr1–Zr1 pairs at 4.81 Å and in all at 5.21 Å. The spins form alternating (101) layers, 3.6 to 3.9 Å apart. The pairs that Cl bridges at over 140° are Zr–Cl–Zr at 5.21 Å (180°), all opposed.", "This is the lowest state found from six collinear starts. The list's distances and energies, per magnetic atom, are from rougher runs with fewer k-points, on the structure relaxed from parallel spins. With the full k-points, and relaxed only where that promised a gain, this state lies 2.6 meV per magnetic atom below the state with weak moments. Relaxing this order promised next to no gain, so its structure is the one to which the parallel start relaxed. The order that is lowest in the list has no final run to set against this one, so the pattern of the opposed spins is in doubt. The atoms that count as magnetic here are 1/3 of the Zr.", "In r²SCAN+rVV10, a gap as narrow as this crystal's is often half the real one, or less."]}}